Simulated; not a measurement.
{"property": "segregation of a dopant, solute or vacancy to a planar fault", "host": "Al3Sc", "host_structure": "L1₂", "fault": "antiphase boundary on (1 1 1), with a shift of 1/2[1 -1 0]", "guest": "Cr on a site of Sc", "series": ["Guests on sites of Sc at the antiphase boundary on (1 1 1), with a shift of 1/2[1 -1 0] in L1₂ Al3Sc"], "definition": "A segregation energy is that of the cell with the guest at a site, less that with it at the reference, 10.6 Å from the fault's middle. A negative one means that the fault binds the guest.", "method": "r²SCAN, with plane waves and PAW, in a fixed periodic cell of 120 sites, in which the faults lie 24 Å apart and the guest 10.0 Å from its images. The learned potential PET-MAD, which knows no charge, relaxed 15 starts, with the guest or its neighbours pushed off each site. r²SCAN relaxed every atom, from each ideal site, keeping each start's symmetry. The plane waves faded out smoothly about a cutoff of 480 eV, with Gaussian smearing of 0.2 eV, and energies are taken to zero width. It was relaxed on 3×3×1 k-points, and its energy is on 7×7×2. The DFT code's search for lower electronic states ran on each final structure, on the coarser mesh, and included magnetic ones. PBEsol and RPBE repeated the main sites as single points on r²SCAN's structures, at 390 and 390 eV. The structures were scaled by 0.996 for PBEsol and 1.013 for RPBE, which brings the pure host to that functional's own volume. There is no spin–orbit coupling, and no vibration or temperature. Neighbours are listed out to 3.53 Å, or to 1.22 times the nearest one's distance if that is more.", "known_errors": "These segregation energies haven't been checked against measurements. Wider or longer cells, or denser k-meshes, moved the energies of ten substitutional solutes in nonmagnetic elemental metals by 0.005 eV (5%) on average, and at most by 0.02. Larger cells weren't tried in compounds. A search with three times the starts and no symmetry changed one of 13 cases drawn at random, none of them an interstitial, by over 0.01 eV. That was Ni in TiN, by 0.06, which can leave its site in several directions. A metal's expansion is an estimate, corrected by the finer mesh's stress and a guessed stiffness, and can differ by 0.05 Å from its relaxed structure's.", "doubts": ["Some of these results are doubtful; see the notes after them."], "segregation_energy_on_the_site_nearest_the_fault's_middle_eV": {"r2SCAN": -0.494, "PBEsol": -0.536, "RPBE": -0.436}, "agreement": "The methods agree on the sign. They span 0.1, or 20% of their mean size.", "sites": [{"height_ang": -1.25, "segregation_energy_eV": {"r2SCAN": -0.494, "PBEsol": -0.536, "RPBE": -0.436}, "r2SCAN": {"without_the_guest": {"neighbours_ang": "1 Al at 2.818, 2 Al at 2.831, 4 Al at 2.893, 2 Al at 2.902, 2 Al at 3.035, 1 Sc at 3.129", "bader_charge_e": 1.25}, "neighbours_ang": "1 Al at 2.702, 2 Al at 2.729, 2 Al at 2.827, 2 Al at 2.844, 2 Al at 2.851, 2 Al at 3.031, 1 Sc at 3.136", "move_off_the_site_ang": 0.06, "bader_charge_e": 0.04, "moment_muB": 3.06, "segregation_on_the_coarser_mesh_eV": -0.506}}, {"height_ang": -3.52, "segregation_energy_eV": {"r2SCAN": -0.017, "PBEsol": -0.021, "RPBE": -0.014}, "r2SCAN": {"without_the_guest": {"neighbours_ang": "6 Al at 2.890, 3 Al at 2.907, 1 Al at 2.928, 2 Al at 2.985", "bader_charge_e": 1.28}, "neighbours_ang": "5 Al at 2.829, 4 Al at 2.838, 1 Al at 2.865, 2 Al at 2.946", "move_off_the_site_ang": 0.03, "bader_charge_e": 0.22, "moment_muB": 3.21, "segregation_on_the_coarser_mesh_eV": -0.015}}, {"height_ang": -5.89, "segregation_energy_eV": {"r2SCAN": 0.056}, "r2SCAN": {"without_the_guest": {"neighbours_ang": "1 Al at 2.880, 6 Al at 2.888, 2 Al at 2.891, 3 Al at 2.903", "bader_charge_e": 1.27}, "neighbours_ang": "1 Al at 2.794, 2 Al at 2.816, 2 Al at 2.824, 2 Al at 2.836, 4 Al at 2.851, 1 Al at 2.864", "move_off_the_site_ang": 0.03, "bader_charge_e": 0.21, "moment_muB": 3.13, "segregation_on_the_coarser_mesh_eV": 0.054}}, {"height_ang": -8.27, "segregation_energy_eV": {"r2SCAN": -0.071}, "r2SCAN": {"without_the_guest": {"neighbours_ang": "3 Al at 2.883, 6 Al at 2.890, 3 Al at 2.900", "bader_charge_e": 1.26}, "neighbours_ang": "2 Al at 2.817, 4 Al at 2.828, 2 Al at 2.836, 4 Al at 2.843", "move_off_the_site_ang": 0.02, "bader_charge_e": 0.2, "moment_muB": 3.11, "segregation_on_the_coarser_mesh_eV": -0.07}}, {"height_ang": -10.63, "role": "the reference", "stands_at_eV": 0.0, "r2SCAN": {"without_the_guest": {"neighbours_ang": "9 Al at 2.890, 3 Al at 2.895", "bader_charge_e": 1.26}, "neighbours_ang": "12 Al at 2.835", "move_off_the_site_ang": 0.0, "bader_charge_e": 0.21, "moment_muB": 3.13}}], "change_in_the_fault's_energy_for_each_percent_of_those_sites_mJ_per_m2": {"about": "It's an estimate for dilute guests spread at random, with no segregation. One part sums the energies on the 6 atomic planes of Sc nearest the fault, and is uncertain by about 2.4, from the reference alone. The other is from the fault's own stress, as each per cent changes the lattice by −0.032%, taken as alike along all axes.", "r2SCAN": -5.0, "its_parts": {"from_the_sites": -5.1, "from_the_lattice": 0.1}}, "relaxation_volume_at_the_reference_from_the_cell's_pressure_r2SCAN_ang3": -6.5, "clean_fault_r2SCAN": {"energy_mJ_per_m2": 603, "expansion_along_the_normal_ang": 0.19, "volume_for_each_site_ang3": 17.22}, "perfect_crystal_r2SCAN": {"space_group": "Pm-3m (221)", "unstrained_cell_to_which_the_indices_refer": {"a_ang": 4.087, "b_ang": 4.087, "c_ang": 4.087, "alpha": 90.0, "beta": 90.0, "gamma": 90.0}, "bulk_modulus_at_fixed_shape_and_sites_GPa": 94}, "structures_r2SCAN": {"about": "The atoms are those nearest the guest, in Å from it, with z along the fault's normal.", "cell_ang": [[8.669, -5.005, 0.0], [0.0, 10.01, 0.0], [-1.324, -0.765, 23.814]], "at_a_height_of_-1.25_ang": ["Cr 0.000 0.000 0.000", "Al 1.409 0.813 -2.158", "Al -1.458 0.804 -2.162", "Al -0.033 -1.665 -2.162", "Al 1.393 -2.450 0.218", "Al -1.426 2.431 0.218", "Al 2.834 -0.003 0.243", "Al 1.414 2.456 0.243", "Al -1.421 -2.460 0.245", "Al -2.840 -0.001 0.245", "Al 1.486 -0.784 2.523", "Al 0.064 1.679 2.523", "Sc -1.361 -0.786 2.714", "Sc 2.878 -1.701 -2.212", "Sc -0.034 3.343 -2.212", "Sc -2.944 -1.700 -2.209", "Al 0.077 -3.314 2.599", "Al -2.832 1.723 2.599", "Al 2.964 1.711 2.587", "Al 1.406 -0.852 -4.563", "Al -0.035 1.644 -4.563", "Al -1.468 -0.847 -4.556", "Al 4.282 0.812 -2.199", "Al 2.845 3.302 -2.199", "Al -2.915 3.297 -2.200", "Al 1.398 -4.173 -2.200", "Al 4.312 2.490 0.202", "Al -4.343 2.500 0.252", "Al -0.007 -5.011 0.252", "Al -2.817 -3.292 2.545"], "at_the_reference": ["Cr 0.000 0.000 0.000", "Al 1.418 0.819 -2.312", "Al -0.001 -1.638 -2.311", "Al -1.419 0.818 -2.311", "Al 1.413 -0.818 2.317", "Al -0.002 1.633 2.317", "Al 1.418 2.456 0.002", "Al 2.836 0.000 0.002", "Al -1.419 -0.819 2.315", "Al 1.418 -2.457 0.002", "Al -1.419 2.456 0.002", "Al -1.419 -2.457 0.002", "Al -2.837 -0.001 0.002", "Sc 2.910 1.680 2.355", "Sc -0.004 -3.365 2.354", "Sc -2.917 1.679 2.354", "Sc 2.913 -1.681 -2.362", "Sc 0.000 3.363 -2.362", "Sc -2.914 -1.682 -2.363", "Al 4.322 0.831 -2.349", "Al 2.880 3.328 -2.349", "Al 1.442 -4.158 -2.349", "Al -2.880 3.328 -2.349", "Al -1.445 0.833 4.703", "Al -0.001 -1.668 4.703", "Al -1.445 -0.834 -4.706", "Al -1.448 4.159 2.356", "Al 2.878 -3.334 2.356", "Al 1.452 0.838 4.707", "Al 1.448 -0.834 -4.710"]}, "notes_on_the_results": {"doubts": ["The two farthest sites differ by 0.071 eV, or 14% of the largest energy near the fault, so the reference is that uncertain.", "In PBEsol the largest moments at the main sites are 2.44, 2.11 and 2.44 μB, unlike r²SCAN's, so its energies are of another magnetic state."]}, "run_times": ["r²SCAN relaxation of the perfect crystal, in the DFT code (4 atoms): 14 s on 8 vCPUs (AMD EPYC).", "a search of a boundary's structures on the learned potential PET-MAD (40 atoms): 36 s on 16 vCPUs (Intel Xeon).", "r²SCAN relaxation of a fault, with single points of it and of the perfect crystal, in the DFT code (40 atoms): 307 s on 16 vCPUs (AMD EPYC).", "a search of a guest's sites and forms on the learned potential PET-MAD (120 atoms): 97 s on 16 vCPUs (AMD EPYC).", "r²SCAN runs of the wide cell without a guest, in the DFT code, 2 runs (120 atoms): 166 to 313 s each on 16 vCPUs (AMD EPYC 9755, Intel Xeon).", "r²SCAN relaxation and single point of a guest at one site, in the DFT code, 5 runs (120 atoms): 958 to 1,299 s each on 16 vCPUs (Intel Xeon, Intel Xeon 6975P-C).", "PBEsol search for the perfect crystal's volume, in the DFT code (4 atoms): 5 s on 8 vCPUs (AMD EPYC).", "PBEsol single points on r²SCAN's structures, in the DFT code, 3 runs (120 atoms): 268 to 477 s each on 16 vCPUs (AMD EPYC, Intel Xeon, Intel Xeon 6975P-C).", "RPBE search for the perfect crystal's volume, in the DFT code (4 atoms): 6 s on 8 vCPUs (AMD EPYC).", "RPBE single points on r²SCAN's structures, in the DFT code, 3 runs (120 atoms): 362 to 505 s each on 16 vCPUs (Intel Xeon 6975P-C)."]}